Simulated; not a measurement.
{"subject": "Segregation of Pb to the Σ9 (221)[1-10] symmetric tilt boundary of Cu (fcc)", "series": ["Guests at the Σ9 (221)[1-10] symmetric tilt boundary of Cu (fcc), in which the guest changes", "Pb at the grain boundaries of Cu (fcc), in which the boundary changes", "Pb at the Σ9 (221)[1-10] symmetric tilt boundary of fcc metals, in which the host changes"], "method": "Plane-wave PAW r²SCAN, at a cutoff of 450 eV, with no spin–orbit coupling, zero-point energy or entropy. The periodic cell has 160 sites and one guest for every 0.77 nm² of the boundary, 9.1 Å from its images. Its size is fixed, and its second boundary, whose atoms are held, is 12.2 Å away. The learned potential PET-MAD proposed forms at the boundary from 21 starts. r²SCAN relaxed 6 of those forms, mostly the likeliest to be lowest. The perfect crystal, in a cell of 108 sites, was searched likewise. The starts had the guest both on sites and in holes, and an atom that it replaces goes to the perfect crystal. A guest beside a vacancy wasn't tried, and a large one may lie lower there. Relaxations ran to 0.015 eV/Å, looser than the program's default, on 5 k-points with a Gaussian smearing of 0.25 eV. Each energy is a single point on 31 k-points, at a smearing of 0.15 eV, with a search for lower electronic states, extrapolated to no smearing. In those the program solves a few k-points and interpolates to the rest, which isn't its default, and the search's trials take a coarser mesh. The other cells' meshes are about as dense. The other methods are such single points on r²SCAN's lowest structures, scaled to their own volume of Cu: PBEsol (360 eV, lengths × 0.9964) and RPBE (360 eV, lengths × 1.0269). Neighbours are an element's atoms up to 1.25 times as far as its nearest. A segregation energy is a form's energy less that of the guest's lowest form in the perfect crystal, so a negative one means that the boundary binds it. Whether the guest would dissolve or precipitate isn't tested.", "known_errors": "In our tests on 14 cases in metals, twice the area moved the lowest segregation energy by 0.04 eV on average (6% of the mean size, and at most 0.20 eV), and the change in the work of separation by 0.05 eV on average (5% of the mean size, and at most 0.39 eV). Harder searches on other potentials found a form over 0.05 eV lower, in the bulk or at the boundary, in none of 40 random cases, and on the faces in 1 of 40.", "lab_check": "This sort missed its lab check, of segregation energies in metals. Differences between guests' enthalpies in one metal were off by 0.43 eV, or 139% of their measured size. The median of three of our higher-energy boundaries stood for a polycrystal. Ours is the lowest site's energy at 0 K, while a measurement is made hot, and averages over many sites.", "clean_boundary": {"method": "r²SCAN", "crystal": "fcc", "sigma": 9, "disorientation_deg": 38.94, "energy_J_m2": 0.876, "excess_volume_A": 0.25, "work_of_separation_J_m2": 2.66, "roomiest_hole_radius_A": 1.96, "roomiest_hole_radius_in_the_bulk_A": 1.79, "repeat_in_coincidence_cells": 1, "found_by": "A search of 1,177 trials on interatomic potentials, ranked by the learned PET-MAD, varied the grains' slide, the boundary's number of atoms and its repeat, at the crystal's composition. r²SCAN relaxed the lowest candidates, and this is the lowest of those that ended soundly, or the simplest that ties with it."}, "in_the_perfect_crystal": [{"form": "in place of Cu", "r²SCAN": {"site_without_the_guest": {"neighbours": "12 Cu at a mean 2.53 Å", "Voronoi_volume_A3": 11.4}, "guest_to_neighbours_A": {"Cu": [2.65, 2.65, 2.65, 2.65, 2.65, 2.65, 2.65, 2.65, 2.65, 2.65, 2.65, 2.65]}, "guest_Voronoi_volume_A3": 13.2, "largest_move_of_the_host_A": 0.12, "guest_Bader_charge_e": 0.13}}], "at_the_boundary": [{"form": "in place of Cu, 1.1 Å from the plane (the roomiest site)", "such_places_per_nm2": 10.43, "r²SCAN": {"site_without_the_guest": {"neighbours": "10 Cu at a mean 2.50 Å", "Voronoi_volume_A3": 12.4}, "guest_off_that_site_A": 0.37, "guest_to_neighbours_A": {"Cu": [2.49, 2.61, 2.61, 2.66, 2.67, 2.78, 2.8, 2.8, 2.8, 2.82, 2.9]}, "guest_Voronoi_volume_A3": 14.8, "largest_move_of_the_host_A": 0.31, "guest_Bader_charge_e": 0.22, "segregation_energy_eV": -0.54}}, {"form": "in place of Cu, 1.6 Å from the plane", "such_places_per_nm2": 10.43, "r²SCAN": {"site_without_the_guest": {"neighbours": "12 Cu at a mean 2.58 Å", "Voronoi_volume_A3": 12.1}, "guest_to_neighbours_A": {"Cu": [2.59, 2.59, 2.6, 2.61, 2.64, 2.64, 2.78, 2.78, 2.78, 2.82, 2.82, 2.9, 3.22]}, "guest_Voronoi_volume_A3": 14.3, "largest_move_of_the_host_A": 0.24, "guest_Bader_charge_e": 0.15, "segregation_energy_eV": -0.48}}, {"form": "in place of Cu, 0.5 Å from the plane", "such_places_per_nm2": 10.43, "r²SCAN": {"site_without_the_guest": {"neighbours": "10 Cu at a mean 2.47 Å", "Voronoi_volume_A3": 11.7}, "guest_to_neighbours_A": {"Cu": [2.53, 2.62, 2.62, 2.62, 2.63, 2.65, 2.65, 2.66, 2.66, 2.67]}, "guest_Voronoi_volume_A3": 14.3, "largest_move_of_the_host_A": 0.25, "guest_Bader_charge_e": 0.13, "segregation_energy_eV": -0.36}}, {"form": "in place of Cu, 2.2 Å from the plane", "such_places_per_nm2": 10.43, "r²SCAN": {"site_without_the_guest": {"neighbours": "11 Cu at a mean 2.52 Å", "Voronoi_volume_A3": 12.0}, "guest_to_neighbours_A": {"Cu": [2.57, 2.57, 2.58, 2.59, 2.63, 2.63, 2.72, 2.72, 2.73, 2.74, 2.83]}, "guest_Voronoi_volume_A3": 14.0, "largest_move_of_the_host_A": 0.26, "guest_Bader_charge_e": 0.15, "segregation_energy_eV": -0.29}}, {"form": "in place of Cu, 3.4 Å from the plane", "such_places_per_nm2": 10.43, "r²SCAN": {"site_without_the_guest": {"neighbours": "12 Cu at a mean 2.54 Å", "Voronoi_volume_A3": 11.5}, "guest_to_neighbours_A": {"Cu": [2.64, 2.64, 2.64, 2.64, 2.65, 2.65, 2.69, 2.69, 2.73, 2.78, 2.79, 2.81]}, "guest_Voronoi_volume_A3": 13.8, "largest_move_of_the_host_A": 0.42, "guest_Bader_charge_e": 0.15, "segregation_energy_eV": -0.1}}, {"form": "in place of Cu, 2.9 Å from the plane (the tightest site)", "such_places_per_nm2": 10.43, "r²SCAN": {"site_without_the_guest": {"neighbours": "12 Cu at a mean 2.52 Å", "Voronoi_volume_A3": 11.3}, "guest_to_neighbours_A": {"Cu": [2.53, 2.6, 2.61, 2.65, 2.65, 2.73, 2.75, 2.76, 2.76, 2.76, 2.8, 2.81]}, "guest_Voronoi_volume_A3": 13.9, "largest_move_of_the_host_A": 0.64, "guest_Bader_charge_e": 0.16, "segregation_energy_eV": 0.09}}], "lowest_form": {"segregation_energy_eV": {"r²SCAN": -0.54, "PBEsol": -0.58, "RPBE": -0.48}, "agreement": "The methods agree on the sign. In r²SCAN, PBEsol and RPBE the boundary binds the guest. They span 0.10 eV, or 17% of the largest."}, "cohesion": {"method": "The cell is parted at the weakest cut that was found for the clean boundary (others may be as weak) by 13 Å of vacuum, with a dipole correction, and relaxed. The change in the work of separation is the guest's energy on the faces less that in its lowest form at the boundary (Rice and Wang's measure), so a positive one strengthens it and a negative one embrittles it. This is ideal brittle parting, with no plasticity, and it matters only as far as the guest gathers there. r²SCAN relaxed 3 of the potential's forms on the faces.", "lab_check": "This sort passed its lab check, of the sign of a guest's effect on cohesion in metals. Most of those measurements are loose, and the size of the change is unchecked.", "with_the_guest_in_its_lowest_form_on_or_just_under_either_face": {"form": "in place of Cu, 0.7 Å beyond the outermost plane of a face", "r²SCAN": {"site_without_the_guest": {"neighbours": "7 Cu at a mean 2.48 Å"}, "guest_off_that_site_A": 0.71, "guest_to_neighbours_A": {"Cu": [2.69, 2.69, 2.86, 2.86, 2.87, 2.87, 3.09]}, "largest_move_of_the_host_A": 0.08, "guest_Bader_charge_e": 0.21, "change_in_work_function_eV": -0.09, "segregation_energy_eV": -2.58}, "change_in_work_of_separation_eV_per_guest": {"r²SCAN": -2.04, "PBEsol": -1.91, "RPBE": -1.7}, "at_this_coverage": {"r²SCAN": {"J_m2": -0.43, "percent_of_the_clean_work": -16.0}}, "agreement": "The methods agree on the sign. In r²SCAN, PBEsol and RPBE it lowers the work of separation of the boundary. They span 0.34 eV, or 17% of the largest."}, "with_the_guest_left_where_that_cut_finds_it": {"form": "in place of Cu, 0.5 Å beyond the outermost plane of a face", "r²SCAN": {"site_without_the_guest": {"neighbours": "9 Cu at a mean 2.51 Å"}, "guest_off_that_site_A": 1.04, "guest_to_neighbours_A": {"Cu": [2.73, 2.73, 2.74, 2.74, 2.76, 2.76, 3.35, 3.4, 3.4]}, "largest_move_of_the_host_A": 0.06, "guest_Bader_charge_e": 0.21, "change_in_work_function_eV": -0.21, "segregation_energy_eV": -2.33}, "change_in_work_of_separation_eV_per_guest": {"r²SCAN": -1.79, "PBEsol": -1.65, "RPBE": -1.49}, "at_this_coverage": {"r²SCAN": {"J_m2": -0.37, "percent_of_the_clean_work": -14.1}}, "agreement": "The methods agree on the sign. In r²SCAN, PBEsol and RPBE it lowers the work of this parting, which isn't the easiest. They span 0.30 eV, or 17% of the largest."}}, "structure": {"about": "The lowest form at the boundary, relaxed in r²SCAN, in Å, from the guest outwards. The boundary is normal to z.", "cell": [[5.057, 7.585, 0.0], [-5.057, 7.585, 0.0], [0.0, 0.0, 24.346]], "atoms": "Pb 0.00 0.00 0.00; Cu -0.06 -2.13 1.29; Cu 1.37 2.22 0.14; Cu -1.39 2.21 0.14; Cu 2.64 -0.07 -0.34; Cu -2.65 -0.06 -0.35; Cu 1.26 -2.30 -0.90; Cu -1.32 -2.30 -0.90; Cu 1.27 1.18 -2.19; Cu -0.04 1.59 2.31; Cu -1.32 1.18 -2.19; Cu -0.03 -0.97 -2.73; Cu 1.19 -0.57 2.93; Cu -1.30 -0.57 2.93; Cu 2.47 -1.88 1.24; Cu -2.58 -1.87 1.23; Cu 2.47 1.48 2.25; Cu -0.02 3.29 -1.60; Cu -2.56 1.49 2.25; Cu 2.50 -0.97 -2.70; Cu -2.57 -0.97 -2.70; Cu 1.18 3.74 1.86; Cu -1.30 3.74 1.86; Cu 2.53 3.30 -1.63; Cu -2.58 3.29 -1.63; Cu -0.06 -2.71 3.62; Cu 3.78 1.17 -2.20; Cu 1.27 -3.98 1.84; Cu -3.83 1.17 -2.20; Cu -0.02 -4.29 -1.60; Cu -1.39 -3.99 1.83; Cu -0.03 2.42 -3.96; Cu 1.23 0.30 -4.51; Cu 1.23 -3.04 -3.36; Cu -1.30 0.30 -4.51; Cu -1.29 -3.04 -3.36; Cu -0.05 0.70 4.70; Cu 3.73 -0.56 2.93; Cu -3.83 -0.56 2.93; Cu 2.46 -2.65 3.60; Cu 1.22 2.80 4.13; Cu -2.57 -2.65 3.60; Cu -1.32 2.80 4.13; Cu 2.50 2.43 -3.98; Cu -2.57 2.43 -3.98; Cu 2.46 0.68 4.69; Cu -2.57 0.68 4.69; Cu -0.04 -1.80 -5.13; Cu 1.23 5.30 -0.87; Cu -1.29 5.30 -0.87; Cu 1.20 -1.39 5.35; Cu -1.31 -1.39 5.34; Cu 1.22 -5.57 0.11; Cu -1.24 -5.57 0.11; Cu 1.23 4.53 -3.34; Cu -1.30 4.53 -3.34; Cu 3.76 0.30 -4.52; Cu -0.06 5.77 1.24; Cu -3.83 0.30 -4.52; Cu 2.49 -1.80 -5.11; Cu -2.57 -1.80 -5.11; Cu -0.06 4.96 3.62; Cu 1.21 -4.83 4.13; Cu -1.32 -4.83 4.13; Cu -0.04 1.58 -6.30; Cu -0.03 -5.15 -3.97; Cu -0.04 -6.11 2.24; Cu 3.73 -1.39 5.35; Cu -3.84 -1.39 5.35; Cu 1.21 1.96 6.49; Cu -0.05 -3.53 5.93; Cu -1.32 1.96 6.49; Cu 1.22 3.69 -5.73; Cu -1.30 3.69 -5.73; Cu 2.49 1.58 -6.31; Cu -2.57 1.58 -6.31; Cu 1.22 -0.54 -6.88; Cu -1.31 -0.54 -6.88; Cu 1.22 -3.89 -5.74; Cu -1.30 -3.89 -5.74; Cu -0.06 -0.12 7.11; Cu -0.03 6.60 -2.70; Cu -0.05 4.07 5.92; Cu 2.47 -3.52 5.92; Cu -2.58 -3.52 5.91; Cu 0.00 7.51 -0.37; Cu 2.47 -0.13 7.11; Cu -2.58 -0.12 7.11; Cu -0.04 5.78 -5.11; Cu 3.74 1.95 6.49; Cu 3.75 -0.55 -6.88; Cu -3.84 -0.55 -6.88; Cu -0.05 -2.64 -7.52; Cu 1.21 -2.23 7.70; Cu -1.32 -2.23 7.70; Cu 2.48 -2.64 -7.51; Cu -0.05 -6.91 4.70; Cu -2.58 -2.64 -7.51; Cu -0.05 0.72 -8.63; Cu 1.22 2.85 -8.11; Cu 1.21 -5.64 6.49; Cu -1.31 2.85 -8.11; Cu -0.04 -6.01 -6.31; Cu -0.05 3.23 8.26; Cu -0.05 4.95 -7.51; Cu 2.48 0.72 -8.63; Cu -2.58 0.72 -8.63; Cu 1.21 1.14 8.89; Cu -1.32 1.14 8.89; Cu 2.47 3.23 8.26; Cu -2.58 3.23 8.26; Cu -0.06 -4.36 8.26; Cu 1.21 5.35 7.70; Cu 1.21 -1.40 -9.28; Cu 1.21 -4.73 -8.11; Cu -1.32 5.35 7.70; Cu -1.32 -1.40 -9.28; Cu -1.31 -4.73 -8.11; Cu -0.06 -0.95 9.49; Cu 3.74 1.14 8.89; Cu -3.85 1.14 8.89; Cu 2.47 -0.95 9.49; Cu -2.58 -0.95 9.49; Cu 3.74 -1.40 -9.28; Cu -3.85 -1.40 -9.28; Cu -0.06 7.46 7.11; Cu -0.06 -3.45 -9.93; Cu 1.21 -3.08 10.01; Cu -1.32 -3.08 10.01; Cu 1.21 1.96 -10.43; Cu -1.32 1.96 -10.43; Cu -0.06 4.13 -9.93; Cu 2.47 -3.45 -9.93; Cu -2.59 -3.45 -9.93; Cu -0.06 2.39 10.66; Cu -0.06 -0.09 -10.94; Cu -0.05 -6.87 -8.63; Cu 1.21 4.50 10.01; Cu -1.32 4.50 10.01; Cu 2.47 2.39 10.66; Cu 2.47 -0.09 -10.94; Cu -2.59 2.39 10.66; Cu -2.59 -0.09 -10.94; Cu 3.74 1.96 -10.43; Cu 1.21 0.34 11.31; Cu -1.32 0.34 11.31; Cu -0.06 6.63 9.49; Cu -0.06 -5.20 10.66; Cu 3.74 0.34 11.31; Cu 1.21 -5.63 -10.43; Cu -3.85 0.34 11.31; Cu -0.06 -1.83 11.81; Cu 2.47 -1.83 11.81; Cu -2.59 -1.83 11.81; Cu 1.21 3.70 -12.03; Cu -1.32 3.70 -12.03; Cu 1.21 -3.88 -12.03; Cu -1.32 -3.88 -12.03; Cu -0.06 5.75 11.81; Cu -0.06 7.50 -10.94"}, "run_times": ["relaxations with the learned potential PET-MAD, which propose the guest's sites, 3 runs (108 to 160 atoms): 167 to 283 s each on 16 vCPUs (AMD EPYC).", "r²SCAN relaxation, 5 runs (108 to 160 atoms): 94 to 337 s each on 8 vCPUs (AMD EPYC).", "r²SCAN single point, with a search for lower electronic states, in the DFT code, 2 runs (108 atoms): 354 to 497 s each on 16 vCPUs (AMD EPYC).", "PBEsol stresses of the perfect crystal, for its lattice, in the DFT code (1 atoms): 4 s on 16 vCPUs (AMD EPYC).", "PBEsol single point, with a search for lower electronic states, in the DFT code, 2 runs (108 atoms): 319 to 382 s each on 8 vCPUs (AMD EPYC).", "RPBE stresses of the perfect crystal, for its lattice, in the DFT code (1 atoms): 5 s on 16 vCPUs (AMD EPYC).", "RPBE single point, with a search for lower electronic states, in the DFT code, 2 runs (108 atoms): 429 to 466 s each on 8 vCPUs (AMD EPYC).", "r²SCAN relaxation, 7 runs (160 atoms): 106 to 197 s each on 16 vCPUs (AMD EPYC).", "r²SCAN relaxation, 6 runs (160 to 161 atoms): 11 to 16 s each on one H200.", "r²SCAN single point, with a search for lower electronic states, in the DFT code, 10 runs (160 to 161 atoms): 48 to 91 s each on one H200.", "r²SCAN single point, with a search for lower electronic states, in the DFT code (160 atoms): 65 s on one H100.", "PBEsol single point, with a search for lower electronic states, in the DFT code, 5 runs (160 atoms): 24 to 38 s each on one H200.", "RPBE single point, with a search for lower electronic states, in the DFT code, 5 runs (160 atoms): 28 to 40 s each on one H200."]}